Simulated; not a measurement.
{"material": "Pm-3m Cu₃Au(111) on C2/m MnPS₃(001)", "family": "metals on semiconductors and insulators", "design": {"substrate": "MnPS3", "film": "Cu3Au", "fit": 1}, "method": "One abrupt interface between two stoichiometric slabs in vacuum, at 0 K, with the film strained to the substrate. Indices are on the axes of each space group's standard setting. Each crystal was relaxed beforehand in r²SCAN+rVV10 in VASP. The learned potential PET-MAD ranked its faces and endings, and with D3 chose the arrangement, and but for magnetic metals and some other magnets set the film's thinning and inner displacements and each slab's far face, which DFT holds as they are. r²SCAN+rVV10 in our DFT code (PAW, 480 eV, dipole correction) relaxed up to 6 Å on each side of the interface, and the same atoms of each slab alone, for up to three pairs of endings. The values are those of the pair with the highest work of separation less the cost of its two cuts, which is the potential's less what the bare slabs gain in DFT. Band edges are those of the unstrained bulk crystals in HSE06, plus any spin–orbit shift from r²SCAN in VASP, lined up by the atoms' potentials in each slab's middle, and followed to the interface along any field there.", "check_against_measurements": {"summary": "The barriers were compared with published measurements on 249 pairs, whatever face was measured and with a pair's two barriers related by its measured gap, and were 0.45 eV off for electrons and 0.53 for holes (root mean square), with the largest misses on wide gaps. Their differences between two substrates under one metal beat predicting none, though for electrons only narrowly without the gaps of over 5 eV, but those between two metals on one substrate didn't: they were 0.44 eV off against 0.38, though 70% of those measured at 0.2 eV or more had the right sign. The works were compared with those of 62 pairs, mostly from liquid drops on ceramics or glass and then raised by 28% (the median by which the solid metals' calculated surface energies exceed their liquids' measured surface tensions), and were 0.76 J/m² too high on average, most of all on nitrides, SiC and diamond, and their differences were worse than predicting none (1.04 against 0.54 J/m²). The dipole is unchecked. Where two metals' barriers were calculated to differ by 0.65 eV or more, the measured difference was typically a third of that, so a ranking of metals is the calculation's, and may not hold in real contacts. The 25 electron barriers that were calculated at 0.6 eV or less, with 1.5 eV or more for holes, were 0.5 eV too low on average. About a fifth of the library was added after this comparison: most of its magnets, ordered alloys and semimetals, every crystal of over 24 atoms, and those with Pr, Nd or a noble gas. Eleven electron barriers with those metals, seven of them Cr's, were then 0.77 eV off, or 0.43 without Cr on BN, which was 2.2 eV too low. Three more were stopped unfinished.", "properties": {"electron barrier": {"bar": "missed, with an error in a change of substrate of 0.63 eV, against a bar of 0.40 and 1.31 for predicting no change", "least_change_taken_as_resolved": "0.65 eV"}, "hole barrier": {"bar": "missed, with an error in a change of substrate of 0.80 eV, against a bar of 0.40 and 1.71 for predicting no change", "least_change_taken_as_resolved": "0.8 eV"}}, "failed": {"a barrier's change between two metals on one substrate": "an error of 0.44 eV, against a bar of 0.40 and 0.38 for predicting no change", "work of separation": "an error in a change of 1.04 J/m², against a bar of 0.45 and 0.54 for predicting no change"}}, "known_limit": "Against measurements of liquid metals on crystals with a gap, this method's works of separation did worse than predicting no change. They are those of ideal, clean faces, and can be many times the measured ones, above all on diamond, SiC and nitrides.", "warnings": ["HSE06 can miss a magnet's gap by over 1 eV. It makes those of iron(III)'s and chromium(III)'s oxides too wide, and those of manganese(II)'s compounds too narrow.", "Nothing tests how far the two crystals would react in time, or whether this interface could be grown. Other faces, endings or oxygen contents can give very different values."], "substrate": {"formula": "MnPS3", "space_group": "C2/m", "lattice_lengths_A": [6.027, 10.438, 6.794], "face": "(001)", "cells_in_the_ending": 1, "outer_planes_before_relaxing": "S₃, P at 0.5 Å, Mn₂ at 1.6 Å, P at 2.7 Å", "on_the_relaxed_bare_face": "each element's outermost atom lies at a depth of 0.0 Å for S, 0.5 Å for P and 1.6 Å for Mn", "space_group_note": "The group is that without the spins. The cell was relaxed in a magnetic order of lower symmetry.", "hse06_gap_eV": 2.99, "r2scan_rvv10_gap_without_spin_orbit_coupling_eV": 1.91, "spin_orbit_coupling_included": false, "bare_ionisation_energy_eV": 6.69, "bare_electron_affinity_eV": 3.7}, "film": {"formula": "Cu3Au", "space_group": "Pm-3m", "lattice_lengths_A": [3.726, 3.726, 3.726], "face": "(111)", "cells_in_the_ending": 1, "outer_planes_before_relaxing": "Cu₃Au, Cu₃Au at 2.2 Å", "on_the_relaxed_bare_face": "each element's outermost atom lies at a depth of 0.0 Å for Au and 0.1 Å for Cu", "note": "The lattice lengths are the unstrained crystal's, and the bare levels the strained film's.", "bare_work_function_eV": 5.01}, "fit": "4 cells of Cu₃Au(111) on 3 of MnPS₃(001), with [1-10] along [010], in 94.4 Å² and 186 atoms; the film is strained by −0.9% and −0.9% in the plane and +0.8% along its normal", "values": {"electron_barrier_eV": 1.02, "hole_barrier_eV": 1.97, "work_of_separation_J_per_m2": 0.59, "shortest_distance_across_A": 2.45, "interface_dipole_eV": 0.29}, "standard_errors": {}, "definitions": {"electron_barrier_eV": "The substrate's conduction edge less the Fermi level.", "hole_barrier_eV": "The Fermi level less the substrate's valence edge.", "work_of_separation_J_per_m2": "The energy to part the interface into two relaxed slabs, with the film still strained.", "shortest_distance_across_A": "The shortest distance between an atom of the substrate and one of the film.", "interface_dipole_eV": "How far joining raises the film's levels against the substrate's, from where a common vacuum level puts them."}, "search": ["the learned potential PET-MAD, with D3's dispersion, relaxed 32 placings, and has a work of separation of 0.69 J/m² for this one", "MnPS₃ ends, before relaxing and in one cell of its face, in S₃, P at 0.5 Å, Mn₂ at 1.6 Å, P at 2.7 Å", "Cu₃Au ends, before relaxing and in one cell of its face, in Cu₃Au, Cu₃Au at 2.2 Å", "the potential has no spin, and was given Mg in place of Mn", "in the search, magnetic MnPS₃ kept its bulk's structure throughout"], "other_endings": [], "bonding": "shortest distance across 2.45 Å (Cu–S, the film's atom first); contacts within 1.17 times their covalent radii and 0.7 Å of both atoms' shortest: Cu–S 3.2 per nm² at 2.45–2.46 Å, Au–P 1.1 per nm² at 2.47 Å", "magnetism": ["bulk MnPS₃ is antiferromagnetic, with 4.4 µB on Mn, which came lowest from 10 collinear starts in VASP's r²SCAN before it was relaxed, though another nearly ties with it; longer and non-collinear orders weren't tried, and the real crystal's may differ", "in our DFT code's spheres, which differ from VASP's, its magnetic atoms nearest the interface have 4.2 µB on Mn, against 4.3 µB on Mn at the bare face; inside the slab they have 4.3 µB on Mn", "MnPS₃'s cells are counted as magnetic ones, and its slab's moments needn't cancel", "with spins started as in the bulk, the joined cell has 0.0 µB, and its parts 0.0"], "moments_of_the_structures_atoms_bohr_magnetons": [0.0, -0.0, 0.0, 0.0, 4.33, -4.33, 0.0, -0.0, 0.0, 0.0, -0.0, -0.0, 0.0, 0.0, 4.33, -4.33, 0.0, -0.0, 0.0, -0.0, 0.0, 0.0, -0.0, 0.0, 4.22, -4.22, 0.0, 0.0, -0.0, -0.0, 0.0, -0.0, 0.0, 0.0, 4.33, -4.33, 0.0, -0.0, 0.0, 0.0, -0.0, -0.0, 0.0, 0.0, 4.33, -4.33, -0.0, -0.0, 0.0, -0.0, -0.0, -0.0, 0.0, -0.0, 4.22, -4.22, -0.0, -0.0, -0.0, 0.0, 0.0, -0.0, 0.0, 0.0, 4.33, -4.33, -0.0, -0.0, 0.0, 0.0, -0.0, -0.0, 0.0, 0.0, 4.33, -4.33, -0.0, -0.0, 0.0, 0.0, -0.0, -0.0, 0.0, -0.0, 4.22, -4.22, -0.0, 0.0, 0.0, -0.0, -0.0, -0.0, 0.0, 0.0, 0.0, 0.0, 0.0, -0.0, 0.0, -0.0, -0.0, -0.0, -0.0, -0.0, 0.0, 0.0, 0.0, -0.0, 0.0, -0.0, 0.0, -0.0, -0.0, -0.0, 0.0, 0.0, -0.0, -0.0, 0.0, -0.0, -0.0, -0.0, -0.0, 0.0, -0.0, -0.0, 0.0, -0.0, -0.0, -0.0, -0.0, -0.0, 0.0, -0.0, 0.0, -0.0, 0.0, 0.0, -0.0, -0.0, 0.0, -0.0, -0.0, -0.0, -0.0, -0.0, -0.0, -0.0, 0.0, 0.0, -0.0, -0.0, 0.0, 0.0, -0.0, 0.0, -0.0, -0.0, -0.0, -0.0, -0.0, -0.0, 0.0, -0.0, -0.0, -0.0, 0.0, -0.0, -0.0, 0.0, 0.0, -0.0, 0.0, 0.0, 0.0, 0.0, -0.0, 0.0, 0.0, 0.0, -0.0, 0.0, -0.0, 0.0, -0.0, -0.0], "structure": {"cell_A": [[0.0, 10.438, 0.0], [-9.041, 5.219, 0.0], [0.0, 0.0, 43.2]], "symbols": "S S S P Mn Mn P S S S S S S P Mn Mn P S S S S S S P Mn Mn P S S S S S S P Mn Mn P S S S S S S P Mn Mn P S S S S S S P Mn Mn P S S S S S S P Mn Mn P S S S S S S P Mn Mn P S S S S S S P Mn Mn P S S S Cu Cu Cu Au Cu Cu Cu Au Cu Cu Cu Au Cu Cu Cu Au Cu Cu Cu Au Cu Cu Cu Au Cu Cu Cu Au Cu Cu Cu Au Cu Cu Cu Au Cu Cu Cu Au Cu Cu Cu Au Cu Cu Cu Au Cu Cu Cu Au Cu Cu Cu Au Cu Cu Cu Au Cu Cu Cu Au Cu Cu Cu Au Cu Cu Cu Au Cu Cu Cu Au Cu Cu Cu Au Cu Cu Cu Au Cu Cu Cu Au Cu Cu Cu Au Cu Cu Cu Au", "substrate_atoms": 90, "positions_from_the_learned_potential_A": [[-9.02, 13.96, 6.75], [-3.0, 6.92, 6.75], [-8.95, 10.44, 6.75], [-6.99, 10.44, 7.27], [-3.98, 8.69, 8.36], [-0.96, 6.96, 8.36], [-0.96, 10.44, 9.46], [-5.03, 10.44, 9.97], [-7.97, 12.13, 9.98], [-1.94, 8.74, 9.98], [-4.02, 8.74, 13.24], [-1.01, 6.92, 13.24], [-6.96, 10.44, 13.25], [-1.98, 5.22, 13.76], [-1.99, 8.69, 14.86], [-8.01, 12.18, 14.86], [-5.0, 10.44, 15.96], [-3.04, 10.44, 16.47], [-2.97, 6.92, 16.48], [-8.99, 13.96, 16.48], [-2.03, 8.74, 19.74], [-8.06, 12.13, 19.74], [-1.96, 5.22, 19.75], [-9.04, 10.44, 20.26], [0.0, 8.69, 21.36], [-3.01, 6.96, 21.36], [-3.02, 10.44, 22.45], [-1.06, 10.44, 22.97], [-0.98, 6.92, 22.97], [-3.99, 8.74, 22.97], [-6.01, 8.74, 6.75], [-9.02, 6.92, 6.75], [-5.93, 5.22, 6.75], [-3.97, 5.22, 7.27], [-0.96, 3.48, 8.36], [-6.99, 6.96, 8.36], [-6.99, 10.44, 9.46], [-2.02, 5.22, 9.97], [-4.95, 6.92, 9.98], [-7.97, 8.74, 9.98], [-1.01, 3.52, 13.24], [-7.04, 6.92, 13.24], [-3.95, 5.22, 13.25], [-8.01, 5.22, 13.76], [-8.01, 8.69, 14.86], [-5.0, 6.96, 14.86], [-1.99, 5.22, 15.96], [-0.03, 5.22, 16.47], [-8.99, 6.92, 16.48], [-5.98, 8.74, 16.48], [-8.06, 8.74, 19.74], [-5.05, 6.92, 19.74], [-7.99, 5.22, 19.75], [-6.02, 5.22, 20.26], [-6.03, 8.69, 21.36], [0.0, 1.74, 21.36], [-0.0, 5.22, 22.45], [-7.08, 10.44, 22.97], [-7.01, 6.92, 22.97], [-0.98, 3.52, 22.97], [-3.0, 3.52, 6.75], [-6.01, 12.13, 6.75], [-2.92, 10.44, 6.75], [-0.96, 10.44, 7.27], [-6.99, 13.91, 8.36], [-3.98, 12.18, 8.36], [-3.98, 5.22, 9.46], [-8.04, 5.22, 9.97], [-1.94, 1.7, 9.98], [-4.95, 3.52, 9.98], [-7.04, 13.96, 13.24], [-4.02, 12.13, 13.24], [-0.93, 10.44, 13.25], [-5.0, 10.44, 13.76], [-5.0, 3.48, 14.86], [-1.99, 1.74, 14.86], [-8.02, 5.22, 15.96], [-6.06, 5.22, 16.47], [-5.98, 12.13, 16.48], [-2.97, 3.52, 16.48], [-5.05, 3.52, 19.74], [-2.03, 1.7, 19.74], [-4.97, 10.44, 19.75], [-3.01, 10.44, 20.26], [-3.01, 3.48, 21.36], [-6.03, 12.18, 21.36], [-6.03, 5.22, 22.45], [-4.07, 5.22, 22.97], [-3.99, 12.13, 22.97], [-7.01, 13.96, 22.97], [-8.26, 11.83, 36.33], [-8.26, 9.15, 36.33], [-1.54, 5.27, 36.33], [-1.5, 2.66, 36.45], [-2.25, 1.37, 34.23], [-2.25, 3.96, 34.23], [-0.0, 2.66, 34.23], [-9.03, 10.49, 34.21], [-0.74, 3.97, 32.08], [-0.74, 6.58, 32.08], [-7.52, 10.5, 32.08], [-7.52, 13.1, 32.08], [-8.29, 11.78, 29.87], [-8.29, 9.21, 29.87], [-1.48, 5.28, 29.87], [-1.49, 2.68, 29.92], [-2.24, 1.36, 27.82], [-2.23, 3.97, 27.73], [-9.04, 7.9, 27.74], [-9.03, 10.49, 27.61], [-0.79, 3.89, 25.46], [-0.79, 6.65, 25.45], [-7.44, 10.49, 25.45], [-7.52, 7.88, 25.62], [-8.26, 6.61, 36.33], [-8.26, 14.37, 36.33], [-1.54, 10.49, 36.33], [-1.5, 7.88, 36.45], [-2.25, 6.59, 34.23], [-2.25, 9.18, 34.23], [-0.0, 7.88, 34.23], [-9.03, 5.27, 34.21], [-0.74, 9.19, 32.08], [-0.74, 1.36, 32.08], [-7.52, 5.28, 32.08], [-7.52, 7.89, 32.08], [-8.28, 6.59, 29.94], [-8.28, 14.39, 29.94], [-1.5, 10.49, 29.95], [-1.49, 7.87, 29.92], [-2.23, 6.58, 27.73], [-2.24, 9.18, 27.8], [-9.04, 13.09, 27.73], [-9.03, 5.27, 27.83], [-0.76, 9.18, 25.67], [-0.76, 1.37, 25.69], [-7.47, 5.28, 25.77], [-7.52, 13.11, 25.61], [-3.74, 4.0, 36.33], [-3.74, 11.76, 36.33], [-6.06, 13.1, 36.33], [-6.02, 10.49, 36.45], [-6.77, 9.2, 34.23], [-6.77, 11.79, 34.23], [-4.52, 10.49, 34.23], [-4.51, 2.66, 34.21], [-5.26, 11.8, 32.08], [-5.26, 3.97, 32.08], [-3.0, 2.67, 32.08], [-3.0, 5.28, 32.08], [-3.74, 3.98, 29.94], [-3.75, 11.8, 29.95], [-6.03, 13.1, 29.94], [-6.03, 10.5, 29.92], [-6.77, 9.2, 27.74], [-6.77, 11.79, 27.73], [-4.51, 10.49, 27.82], [-4.5, 2.66, 27.84], [-5.26, 11.77, 25.69], [-5.29, 4.01, 25.77], [-2.99, 2.65, 25.69], [-3.0, 10.49, 25.69], [-3.74, 9.22, 36.33], [-3.74, 6.54, 36.33], [-6.06, 7.88, 36.33], [-6.02, 5.27, 36.45], [-6.77, 3.98, 34.23], [-6.77, 6.57, 34.23], [-4.52, 5.27, 34.23], [-4.51, 7.88, 34.21], [-5.26, 6.58, 32.08], [-5.26, 9.19, 32.08], [-3.0, 7.89, 32.08], [-3.0, 10.5, 32.08], [-3.75, 9.19, 29.95], [-3.74, 6.58, 29.94], [-6.03, 7.89, 29.94], [-6.02, 5.28, 29.94], [-6.78, 3.95, 27.83], [-6.78, 6.6, 27.83], [-4.48, 5.27, 27.83], [-4.5, 7.89, 27.84], [-5.29, 6.53, 25.77], [-5.26, 9.21, 25.69], [-2.99, 7.9, 25.67], [-3.01, 5.27, 25.61]], "relaxed_positions_A": [[-9.02, 13.96, 6.75], [-3.0, 6.92, 6.75], [-8.95, 10.44, 6.75], [-6.99, 10.44, 7.27], [-3.98, 8.69, 8.36], [-0.96, 6.96, 8.36], [-0.96, 10.44, 9.46], [-5.03, 10.44, 9.97], [-7.97, 12.13, 9.98], [-1.94, 8.74, 9.98], [-4.02, 8.74, 13.24], [-1.01, 6.92, 13.24], [-6.96, 10.44, 13.25], [-1.98, 5.22, 13.76], [-1.99, 8.69, 14.86], [-8.01, 12.18, 14.86], [-5.0, 10.44, 15.96], [-3.04, 10.44, 16.47], [-2.97, 6.92, 16.48], [-8.99, 13.96, 16.48], [-2.06, 8.78, 19.88], [-8.06, 12.14, 19.77], [-1.96, 5.22, 19.78], [-9.04, 10.44, 20.29], [-0.02, 8.75, 21.3], [-3.06, 7.01, 21.3], [-3.01, 10.45, 23.12], [-0.84, 10.44, 22.97], [-0.98, 6.92, 23.04], [-4.1, 8.57, 22.98], [-6.01, 8.74, 6.75], [-9.02, 6.92, 6.75], [-5.93, 5.22, 6.75], [-3.97, 5.22, 7.27], [-0.96, 3.48, 8.36], [-6.99, 6.96, 8.36], [-6.99, 10.44, 9.46], [-2.02, 5.22, 9.97], [-4.95, 6.92, 9.98], [-7.97, 8.74, 9.98], [-1.01, 3.52, 13.24], [-7.04, 6.92, 13.24], [-3.95, 5.22, 13.25], [-8.01, 5.22, 13.76], [-8.01, 8.69, 14.86], [-5.0, 6.96, 14.86], [-1.99, 5.22, 15.96], [-0.03, 5.22, 16.47], [-8.99, 6.92, 16.48], [-5.98, 8.74, 16.48], [-8.06, 8.74, 19.77], [-5.04, 6.92, 19.65], [-7.99, 5.22, 19.66], [-6.02, 5.22, 20.15], [-5.97, 8.69, 21.3], [-0.02, 1.69, 21.3], [0.0, 5.22, 22.5], [-7.08, 10.45, 23.04], [-7.01, 6.93, 22.87], [-0.98, 3.53, 23.05], [-3.0, 3.52, 6.75], [-6.01, 12.13, 6.75], [-2.92, 10.44, 6.75], [-0.96, 10.44, 7.27], [-6.99, 13.91, 8.36], [-3.98, 12.18, 8.36], [-3.98, 5.22, 9.46], [-8.04, 5.22, 9.97], [-1.94, 1.7, 9.98], [-4.95, 3.52, 9.98], [-7.04, 13.96, 13.24], [-4.02, 12.13, 13.24], [-0.93, 10.44, 13.25], [-5.0, 10.44, 13.76], [-5.0, 3.48, 14.86], [-1.99, 1.74, 14.86], [-8.02, 5.22, 15.96], [-6.06, 5.22, 16.47], [-5.98, 12.13, 16.48], [-2.97, 3.52, 16.48], [-5.04, 3.52, 19.65], [-2.06, 1.66, 19.88], [-4.92, 10.44, 19.88], [-3.01, 10.44, 20.68], [-3.05, 3.44, 21.3], [-5.98, 12.19, 21.3], [-6.03, 5.22, 22.36], [-4.06, 5.22, 22.88], [-4.11, 12.32, 22.97], [-7.01, 13.96, 22.88], [-8.29, 11.88, 36.32], [-8.29, 9.2, 36.32], [-1.57, 5.32, 36.32], [-1.53, 2.71, 36.45], [-2.27, 1.42, 34.22], [-2.27, 4.01, 34.22], [-0.03, 2.71, 34.22], [-9.06, 10.54, 34.2], [-0.77, 4.01, 32.07], [-0.77, 6.63, 32.07], [-7.55, 10.54, 32.07], [-7.55, 13.15, 32.07], [-8.3, 11.81, 29.86], [-8.3, 9.23, 29.86], [-1.5, 5.3, 29.86], [-1.51, 2.7, 29.9], [-2.25, 1.33, 27.76], [-2.23, 3.94, 27.71], [-9.05, 7.88, 27.73], [-9.02, 10.48, 27.6], [-0.78, 3.86, 25.47], [-0.78, 6.64, 25.47], [-7.41, 10.47, 25.47], [-7.5, 7.84, 25.62], [-8.29, 6.66, 36.32], [-8.29, 14.42, 36.32], [-1.57, 10.54, 36.32], [-1.53, 7.93, 36.45], [-2.27, 6.64, 34.22], [-2.27, 9.23, 34.22], [-0.03, 7.93, 34.22], [-9.06, 5.32, 34.2], [-0.77, 9.23, 32.07], [-0.77, 1.41, 32.07], [-7.55, 5.32, 32.07], [-7.55, 7.93, 32.07], [-8.3, 6.62, 29.92], [-8.3, 14.42, 29.93], [-1.51, 10.52, 29.93], [-1.51, 7.9, 29.9], [-2.22, 6.58, 27.72], [-2.25, 9.19, 27.75], [-9.05, 13.08, 27.71], [-9.03, 5.26, 27.8], [-0.74, 9.18, 25.63], [-0.74, 1.33, 25.64], [-7.46, 5.26, 25.74], [-7.5, 13.11, 25.6], [-3.77, 4.05, 36.32], [-3.76, 11.81, 36.32], [-6.09, 13.15, 36.32], [-6.05, 10.54, 36.45], [-6.79, 9.25, 34.22], [-6.79, 11.83, 34.22], [-4.55, 10.54, 34.22], [-4.54, 2.71, 34.2], [-5.29, 11.84, 32.07], [-5.29, 4.02, 32.07], [-3.03, 2.71, 32.07], [-3.03, 5.32, 32.07], [-3.76, 4.0, 29.93], [-3.77, 11.82, 29.94], [-6.04, 13.12, 29.93], [-6.04, 10.52, 29.9], [-6.76, 9.2, 27.72], [-6.76, 11.76, 27.7], [-4.49, 10.48, 27.76], [-4.5, 2.64, 27.8], [-5.24, 11.78, 25.63], [-5.28, 4.0, 25.73], [-2.99, 2.64, 25.64], [-3.0, 10.47, 25.59], [-3.77, 9.27, 36.32], [-3.76, 6.59, 36.32], [-6.09, 7.93, 36.32], [-6.05, 5.32, 36.45], [-6.79, 4.03, 34.22], [-6.79, 6.62, 34.22], [-4.55, 5.32, 34.22], [-4.54, 7.93, 34.2], [-5.29, 6.62, 32.07], [-5.29, 9.24, 32.07], [-3.03, 7.93, 32.07], [-3.03, 10.54, 32.07], [-3.77, 9.22, 29.93], [-3.76, 6.6, 29.93], [-6.04, 7.92, 29.92], [-6.03, 5.3, 29.94], [-6.77, 3.94, 27.82], [-6.77, 6.58, 27.81], [-4.49, 5.26, 27.82], [-4.5, 7.88, 27.8], [-5.28, 6.51, 25.74], [-5.25, 9.17, 25.64], [-3.0, 7.87, 25.64], [-3.02, 5.26, 25.61]], "largest_force_eV_per_A": 0.054}, "run_times": ["structure search with the learned potential PET-MAD and D3 (186 atoms): 361 s on 16 vCPUs (AMD EPYC).", "r²SCAN+rVV10 potentials and edges of a bulk crystal in our DFT code (10 atoms): 22 s on 16 vCPUs (AMD EPYC).", "HSE06 band edges of a bulk crystal in our DFT code (10 atoms): 52 s on 16 vCPUs (AMD EPYC).", "r²SCAN+rVV10 relaxation of a slab in our DFT code, 3 runs (90 to 186 atoms): 71 to 3,069 s each on 16 vCPUs (AMD EPYC, Intel Xeon).", "r²SCAN+rVV10 single point of a slab in our DFT code, 3 runs (90 to 186 atoms): 40 to 451 s each on 16 vCPUs (AMD EPYC)."]}